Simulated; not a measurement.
{"material": "I-4 ZnGa₂Se₄(100) on Pa-3 FeS₂(100)", "family": "junctions of semiconductors and insulators", "design": {"substrate": "FeS2", "film": "ZnGa2Se4", "fit": 1}, "method": "One abrupt interface between two stoichiometric slabs in vacuum, at 0 K, with the film strained to the substrate. Indices are on the axes of each space group's standard setting. Each crystal was relaxed beforehand in r²SCAN+rVV10 in VASP. The learned potential PET-MAD ranked its faces and endings, and with D3 chose the arrangement, and but for magnetic metals and some other magnets set the film's thinning and inner displacements and each slab's far face, which DFT holds as they are. r²SCAN+rVV10 in our DFT code (PAW, 480 eV, dipole correction) relaxed up to 6 Å on each side of the interface, and the same atoms of each slab alone, for up to three pairs of endings. The values are those of the pair with the highest work of separation less the cost of its two cuts, which is the potential's less what the bare slabs gain in DFT. Band edges are those of the unstrained bulk crystals in HSE06, plus any spin–orbit shift from r²SCAN in VASP, lined up by the atoms' potentials in each slab's middle, and followed to the interface along any field there.", "check_against_measurements": {"summary": "The valence offsets were compared with published measurements on 103 pairs, whatever face was measured, and the conduction offsets on 40, many of them derived from measured gaps. They were 0.91 and 0.93 eV off (root mean square). Half of the valence offsets were within 0.38 eV, but 19 missed by over 1 eV, and the worst by 3.9 eV. Sorted afterwards, those with a face that is said to be made neutral by a partly filled plane, or with a warning of a field, did no better than predicting no change, and those with a gap of over 6 eV were about 1.2 eV off. The work and the dipole are unchecked. About a fifth of the library was added after this comparison: most of its magnets, ordered alloys and semimetals, every crystal of over 24 atoms, and those with Pr, Nd or a noble gas.", "properties": {"valence offset": {"bar": "missed, with a mean error in a change of 0.92 eV, against a bar of 0.35 and 1.76 for predicting no change", "least_change_taken_as_resolved": "0.95 eV"}, "conduction offset": {"bar": "missed, with a mean error in a change of 0.70 eV, against a bar of 0.35 and 1.42 for predicting no change", "least_change_taken_as_resolved": "0.95 eV"}}}, "known_limit": "Our DFT code often warns that a k-mesh, which is shifted off Γ, lacks the crystal's symmetry. For 107 bulk crystals with that warning, the HSE06 gaps were within 0.1 eV of VASP's. Its effect on the slabs is untested.", "warnings": ["Nothing tests how far the two crystals would react in time, or whether this interface could be grown. Other faces, endings or oxygen contents can give very different values."], "caution": "Some of these results are doubtful; see the notes after them.", "substrate": {"formula": "FeS2", "space_group": "Pa-3", "lattice_lengths_A": [5.389, 5.389, 5.389], "face": "(100)", "cells_in_the_ending": 1, "outer_planes_before_relaxing": "S₂, Fe₂ at 0.6 Å, S₂ at 1.2 Å, S₂ at 2.7 Å", "on_the_relaxed_bare_face": "each element's outermost atom lies at a depth of 0.0 Å for S and 0.7 Å for Fe", "hse06_gap_eV": 2.24, "r2scan_rvv10_gap_without_spin_orbit_coupling_eV": 0.92, "spin_orbit_coupling_included": false, "bare_ionisation_energy_eV": 6.45, "bare_electron_affinity_eV": 4.21}, "film": {"formula": "ZnGa2Se4", "space_group": "I-4", "lattice_lengths_A": [5.533, 5.533, 10.876], "face": "(100)", "cells_in_the_ending": 1, "outer_planes_before_relaxing": "Se₂, ZnGa₂ at 1.5 Å, Se₄ at 2.9 Å (the cut goes through a plane of Se₄, and leaves it partly filled, with Se₂)", "on_the_relaxed_bare_face": "each element's outermost atom lies at a depth of 0.0 Å for Se, 1.4 Å for Ga and 1.9 Å for Zn", "note": "The lattice lengths are the unstrained crystal's, and the bare levels the strained film's.", "hse06_gap_eV": 2.43, "r2scan_rvv10_gap_without_spin_orbit_coupling_eV": 2.05, "spin_orbit_coupling_included": true, "bare_ionisation_energy_eV": 6.76, "bare_electron_affinity_eV": 4.33}, "fit": "1 cell of ZnGa₂Se₄(100) on 2 of FeS₂(100), with [010] along [010], in 58.1 Å² and 157 atoms; the film is strained by −0.9% and −2.6% in the plane and +1.9% along its normal", "values": {"valence_offset_eV": -0.05, "conduction_offset_eV": 0.14, "work_of_separation_J_per_m2": 0.56, "shortest_distance_across_A": 2.39, "interface_dipole_eV": 0.26, "alignment": "between types I and II, as the two valence edges are nearly level"}, "standard_errors": {}, "definitions": {"valence_offset_eV": "The film's valence edge less the substrate's.", "conduction_offset_eV": "The film's conduction edge less the substrate's.", "work_of_separation_J_per_m2": "The energy to part the interface into two relaxed slabs, with the film still strained.", "shortest_distance_across_A": "The shortest distance between an atom of the substrate and one of the film.", "interface_dipole_eV": "How far joining raises the film's levels against the substrate's, from where a common vacuum level puts them."}, "search": ["the learned potential PET-MAD, with D3's dispersion, relaxed 32 placings, and has a work of separation of 0.49 J/m² for this one", "FeS₂ ends, before relaxing and in one cell of its face, in S₂, Fe₂ at 0.6 Å, S₂ at 1.2 Å, S₂ at 2.7 Å", "ZnGa₂Se₄ ends, before relaxing and in one cell of its face, in Se₂, ZnGa₂ at 1.5 Å, Se₄ at 2.9 Å (the cut goes through a plane of Se₄, and leaves it partly filled, with Se₂)"], "other_endings": [], "bonding": "shortest distance across 2.39 Å (Se–Fe, the film's atom first); contacts within 1.17 times their covalent radii and 0.7 Å of both atoms' shortest: Se–Fe 3.4 per nm² at 2.39–2.45 Å", "structure": {"cell_A": [[5.389, 0.0, 0.0], [0.0, 10.778, 0.0], [0.0, 0.0, 57.6]], "symbols": "S S Fe Fe S S S S Fe Fe S S S S Fe Fe S S S S Fe Fe S S S S Fe Fe S S S S Fe Fe S S S S Fe Fe S S S S Fe Fe S S S S Fe Fe S S S S Fe Fe S S S S Fe Fe S S S S Fe Fe S S S S Fe Fe S S S S Fe Fe S S S S Fe Fe S S S S Fe Fe S S S S Fe Fe S S S S Fe Fe S S Se Se Zn Ga Ga Se Se Se Se Zn Ga Ga Se Se Se Se Zn Ga Ga Se Se Se Se Zn Ga Ga Se Se Se Se Zn Ga Ga Se Se Se Se Zn Ga Ga Se Se Se Se Zn Ga Ga Se Se", "substrate_atoms": 108, "positions_from_the_learned_potential_A": [[3.34, 4.75, 6.65], [4.74, 2.06, 6.64], [5.34, 0.07, 7.36], [2.74, 2.76, 7.36], [2.06, 0.66, 7.78], [0.63, 3.36, 7.78], [3.32, 3.32, 9.32], [4.77, 0.63, 9.32], [5.38, 2.69, 9.93], [2.7, 10.77, 9.93], [2.07, 2.06, 10.54], [0.63, 4.76, 10.54], [3.31, 4.77, 11.99], [4.77, 2.08, 11.99], [0.0, 0.0, 12.61], [2.69, 2.69, 12.61], [2.08, 0.62, 13.22], [0.62, 3.31, 13.22], [3.31, 3.31, 14.68], [4.77, 0.62, 14.68], [0.0, 2.69, 15.3], [2.69, 0.0, 15.3], [2.08, 2.08, 15.92], [0.62, 4.77, 15.92], [3.31, 4.77, 17.38], [4.77, 2.08, 17.38], [0.0, 0.0, 18.0], [2.69, 2.69, 18.0], [2.08, 0.62, 18.61], [0.62, 3.31, 18.61], [3.31, 3.31, 20.07], [4.77, 0.62, 20.07], [0.0, 2.69, 20.69], [2.69, 0.0, 20.69], [2.08, 2.08, 21.31], [0.62, 4.77, 21.31], [3.31, 4.77, 22.77], [4.77, 2.08, 22.77], [0.0, 0.0, 23.38], [2.69, 2.69, 23.38], [2.08, 0.62, 24.0], [0.62, 3.31, 24.0], [3.31, 3.32, 25.46], [4.76, 0.63, 25.44], [5.38, 2.7, 26.07], [2.68, 0.0, 26.06], [2.07, 2.08, 26.7], [0.62, 4.76, 26.71], [3.33, 4.74, 28.21], [4.75, 2.05, 28.18], [0.02, 10.72, 28.6], [2.65, 2.64, 28.74], [1.98, 0.59, 29.33], [0.62, 3.31, 29.37], [3.34, 10.14, 6.65], [4.74, 7.45, 6.64], [5.34, 5.45, 7.36], [2.74, 8.15, 7.36], [2.06, 6.05, 7.78], [0.63, 8.75, 7.78], [3.32, 8.71, 9.32], [4.77, 6.02, 9.32], [5.38, 8.08, 9.93], [2.7, 5.38, 9.93], [2.07, 7.45, 10.54], [0.63, 10.15, 10.54], [3.31, 10.16, 11.99], [4.77, 7.46, 11.99], [0.0, 5.39, 12.61], [2.69, 8.08, 12.61], [2.08, 6.01, 13.22], [0.62, 8.7, 13.22], [3.31, 8.7, 14.68], [4.77, 6.01, 14.68], [0.0, 8.08, 15.3], [2.69, 5.39, 15.3], [2.08, 7.46, 15.92], [0.62, 10.16, 15.92], [3.31, 10.16, 17.38], [4.77, 7.46, 17.38], [0.0, 5.39, 18.0], [2.69, 8.08, 18.0], [2.08, 6.01, 18.61], [0.62, 8.7, 18.61], [3.31, 8.7, 20.07], [4.77, 6.01, 20.07], [0.0, 8.08, 20.69], [2.69, 5.39, 20.69], [2.08, 7.46, 21.31], [0.62, 10.16, 21.31], [3.31, 10.16, 22.77], [4.77, 7.46, 22.77], [0.0, 5.39, 23.38], [2.69, 8.08, 23.38], [2.08, 6.01, 24.0], [0.62, 8.7, 24.0], [3.32, 8.71, 25.44], [4.77, 6.01, 25.46], [0.01, 8.08, 26.06], [2.7, 5.39, 26.07], [2.07, 7.46, 26.67], [0.61, 10.15, 26.65], [3.31, 10.12, 28.19], [4.77, 7.44, 28.16], [0.05, 5.36, 28.74], [2.65, 8.02, 28.61], [2.1, 6.03, 29.34], [0.64, 8.73, 29.32], [2.85, 5.82, 50.96], [0.04, 2.88, 50.86], [1.76, 6.65, 49.11], [1.11, 2.05, 49.01], [4.1, 4.42, 49.6], [0.02, 0.18, 48.03], [2.88, 8.49, 47.98], [2.79, 3.16, 47.86], [0.08, 5.54, 47.84], [4.12, 1.64, 46.51], [4.14, 7.03, 46.52], [1.44, 9.72, 46.5], [2.71, 5.61, 45.18], [0.18, 3.08, 45.15], [5.37, 8.48, 45.05], [2.85, 0.21, 45.01], [1.43, 7.05, 43.69], [1.43, 1.64, 43.69], [4.12, 4.35, 43.69], [0.01, 0.21, 42.36], [2.88, 8.47, 42.32], [2.68, 3.09, 42.23], [0.15, 5.6, 42.19], [4.13, 1.66, 40.87], [4.13, 7.03, 40.87], [1.43, 9.74, 40.87], [2.71, 5.6, 39.54], [0.18, 3.08, 39.51], [5.37, 8.48, 39.41], [2.85, 0.21, 39.37], [1.43, 7.05, 38.05], [1.43, 1.64, 38.05], [4.12, 4.35, 38.05], [0.0, 0.21, 36.72], [2.88, 8.5, 36.7], [2.69, 3.07, 36.58], [0.14, 5.62, 36.54], [4.13, 1.63, 35.22], [4.12, 7.08, 35.23], [1.42, 9.73, 35.25], [2.71, 5.56, 33.98], [0.18, 3.16, 33.92], [5.38, 8.53, 33.74], [2.83, 0.15, 33.69], [1.21, 6.75, 32.59], [1.67, 1.93, 32.6], [4.15, 4.44, 32.36], [3.34, 2.62, 31.08], [4.91, 6.2, 31.03]], "relaxed_positions_A": [[3.34, 4.75, 6.65], [4.74, 2.06, 6.64], [5.34, 0.07, 7.36], [2.74, 2.76, 7.36], [2.06, 0.66, 7.78], [0.63, 3.36, 7.78], [3.32, 3.32, 9.32], [4.77, 0.63, 9.32], [5.38, 2.69, 9.93], [2.7, 10.77, 9.93], [2.07, 2.06, 10.54], [0.63, 4.76, 10.54], [3.31, 4.77, 11.99], [4.77, 2.08, 11.99], [0.0, 0.0, 12.61], [2.69, 2.69, 12.61], [2.08, 0.62, 13.22], [0.62, 3.31, 13.22], [3.31, 3.31, 14.68], [4.77, 0.62, 14.68], [0.0, 2.69, 15.3], [2.69, 0.0, 15.3], [2.08, 2.08, 15.92], [0.62, 4.77, 15.92], [3.31, 4.77, 17.38], [4.77, 2.08, 17.38], [0.0, 0.0, 18.0], [2.69, 2.69, 18.0], [2.08, 0.62, 18.61], [0.62, 3.31, 18.61], [3.31, 3.31, 20.07], [4.77, 0.62, 20.07], [0.0, 2.69, 20.69], [2.69, 0.0, 20.69], [2.08, 2.08, 21.31], [0.62, 4.77, 21.31], [3.31, 4.77, 22.77], [4.77, 2.08, 22.77], [0.0, 0.0, 23.38], [2.69, 2.69, 23.38], [2.08, 0.62, 24.0], [0.62, 3.31, 24.0], [3.32, 3.32, 25.46], [4.76, 0.63, 25.45], [5.39, 2.7, 26.08], [2.69, 0.0, 26.09], [2.07, 2.08, 26.7], [0.62, 4.76, 26.71], [3.33, 4.76, 28.22], [4.77, 2.07, 28.18], [0.02, 10.73, 28.65], [2.67, 2.66, 28.77], [1.95, 0.64, 29.34], [0.64, 3.33, 29.39], [3.34, 10.14, 6.65], [4.74, 7.45, 6.64], [5.34, 5.45, 7.36], [2.74, 8.15, 7.36], [2.06, 6.05, 7.78], [0.63, 8.75, 7.78], [3.32, 8.71, 9.32], [4.77, 6.02, 9.32], [5.38, 8.08, 9.93], [2.7, 5.38, 9.93], [2.07, 7.45, 10.54], [0.63, 10.15, 10.54], [3.31, 10.16, 11.99], [4.77, 7.46, 11.99], [0.0, 5.39, 12.61], [2.69, 8.08, 12.61], [2.08, 6.01, 13.22], [0.62, 8.7, 13.22], [3.31, 8.7, 14.68], [4.77, 6.01, 14.68], [0.0, 8.08, 15.3], [2.69, 5.39, 15.3], [2.08, 7.46, 15.92], [0.62, 10.16, 15.92], [3.31, 10.16, 17.38], [4.77, 7.46, 17.38], [0.0, 5.39, 18.0], [2.69, 8.08, 18.0], [2.08, 6.01, 18.61], [0.62, 8.7, 18.61], [3.31, 8.7, 20.07], [4.77, 6.01, 20.07], [0.0, 8.08, 20.69], [2.69, 5.39, 20.69], [2.08, 7.46, 21.31], [0.62, 10.16, 21.31], [3.31, 10.16, 22.77], [4.77, 7.46, 22.77], [0.0, 5.39, 23.38], [2.69, 8.08, 23.38], [2.08, 6.01, 24.0], [0.62, 8.7, 24.0], [3.32, 8.71, 25.45], [4.77, 6.0, 25.46], [0.0, 8.08, 26.07], [2.7, 5.39, 26.08], [2.07, 7.45, 26.68], [0.61, 10.15, 26.67], [3.31, 10.12, 28.21], [4.77, 7.45, 28.17], [0.04, 5.37, 28.77], [2.66, 8.03, 28.65], [2.07, 6.05, 29.35], [0.65, 8.76, 29.34], [2.84, 5.8, 50.88], [0.03, 2.86, 50.78], [1.75, 6.63, 49.03], [1.1, 2.03, 48.93], [4.1, 4.4, 49.52], [0.01, 0.15, 47.96], [2.87, 8.47, 47.91], [2.78, 3.14, 47.78], [0.07, 5.52, 47.76], [4.11, 1.61, 46.43], [4.14, 7.01, 46.44], [1.43, 9.7, 46.42], [2.7, 5.59, 45.1], [0.17, 3.06, 45.07], [5.37, 8.45, 44.97], [2.84, 0.19, 44.94], [1.42, 7.03, 43.61], [1.42, 1.62, 43.61], [4.12, 4.33, 43.61], [0.0, 0.19, 42.28], [2.87, 8.45, 42.25], [2.67, 3.06, 42.15], [0.15, 5.58, 42.12], [4.12, 1.64, 40.79], [4.12, 7.01, 40.79], [1.42, 9.72, 40.79], [2.7, 5.58, 39.47], [0.18, 3.06, 39.43], [5.37, 8.45, 39.33], [2.84, 0.19, 39.3], [1.42, 7.03, 37.97], [1.42, 1.62, 37.97], [4.12, 4.33, 37.97], [-0.0, 0.18, 36.65], [2.88, 8.48, 36.64], [2.69, 3.04, 36.51], [0.14, 5.59, 36.48], [4.12, 1.6, 35.11], [4.12, 7.05, 35.16], [1.43, 9.72, 35.17], [2.69, 5.5, 33.97], [0.24, 3.08, 33.85], [5.41, 8.47, 33.69], [2.82, 0.12, 33.61], [1.25, 6.68, 32.5], [1.59, 1.8, 32.34], [4.17, 4.39, 32.38], [3.41, 2.59, 31.04], [4.88, 6.16, 31.02]], "largest_force_eV_per_A": 0.037}, "notes_on_the_results": {"warnings": ["ZnGa₂Se₄'s bare levels, and so the dipole, are those of its partly filled plane, and may be far from a real surface's. So may the line-up, where the crystals hardly bond."]}, "run_times": ["structure search with the learned potential PET-MAD and D3 (157 atoms): 542 s on 16 vCPUs (AMD EPYC).", "r²SCAN+rVV10 potentials and edges of a bulk crystal in our DFT code, 2 runs (7 to 12 atoms): 11 to 13 s each on 16 vCPUs (AMD EPYC).", "HSE06 band edges of a bulk crystal in our DFT code, 2 runs (7 to 12 atoms): 9 to 11 s each on 16 vCPUs (AMD EPYC).", "r²SCAN+rVV10 relaxation of a slab in our DFT code, 3 runs (49 to 157 atoms): 92 to 1,239 s each on 16 vCPUs (Intel Xeon).", "r²SCAN+rVV10 single point of a slab in our DFT code, 3 runs (49 to 157 atoms): 43 to 298 s each on 16 vCPUs (Intel Xeon)."]}